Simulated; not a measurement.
{"material": "P6₃/mmc Tm(10-10) on Pbcn BiVO₄(010)", "family": "metals on semiconductors and insulators", "design": {"substrate": "BiVO4 Pbcn", "film": "Tm", "fit": 1}, "method": "Our DFT code. r²SCAN+rVV10 with PAW at 480 eV and a dipole correction, on two stoichiometric slabs that meet at one interface, in vacuum. A metal's slab is about 12 Å thick, and another's about 18 to 22 Å, or less in the densest crystals. The learned potential PET-MAD, with D3, thins the strained film, relaxes each slab's far face, and searches the placings of a few stored endings. It moves a magnetic metal, and some other magnets, only as a whole, and those thin as a usual metal does. For up to three pairs of endings, DFT then relaxes up to 6 Å on each side of the interface, with the rest of the film rigid, and the same atoms of each slab alone. The values are those of the pair with the highest work of separation less the cost of its two cuts, which is the potential's less what the bare slabs gain in DFT. Band edges are the unstrained bulk crystals' in HSE06, plus spin–orbit shifts from r²SCAN in VASP where an element is as heavy as Cu (in a magnet, only with Se, Br, Te or I). They are lined up by the atoms' potentials in each slab's middle, and followed to the interface along any field there. Where a metal's carriers enter r²SCAN's own bands, they are read just behind the relaxed atoms. The crystals were relaxed once beforehand in VASP's r²SCAN+rVV10, and PET-MAD ranked their faces.", "check_against_measurements": {"summary": "The barriers were compared with published measurements on 249 pairs, whatever face was measured and with a pair's two barriers related by its measured gap, and were 0.45 eV off for electrons and 0.53 for holes (root mean square), with the largest misses on wide gaps. Their differences between two substrates under one metal beat predicting none, though for electrons only narrowly without the gaps of over 5 eV, but those between two metals on one substrate didn't: they were 0.44 eV off against 0.38, though 70% of those measured at 0.2 eV or more had the right sign. The works were compared with those of 62 pairs, mostly from liquid drops on ceramics or glass and then raised by 28% (the median by which the solid metals' calculated surface energies exceed their liquids' measured surface tensions), and were 0.76 J/m² too high on average, most of all on nitrides, SiC and diamond, and their differences were worse than predicting none (1.04 against 0.54 J/m²). The dipole is unchecked. Where two metals' barriers were calculated to differ by 0.65 eV or more, the measured difference was typically a third of that, so a ranking of metals is the calculation's, and may not hold in real contacts. The 25 electron barriers that were calculated at 0.6 eV or less, with 1.5 eV or more for holes, were 0.5 eV too low on average. About a fifth of the library was added after this comparison: most of its magnets, ordered alloys and semimetals, every crystal of over 24 atoms, and those with Pr, Nd or a noble gas. Eleven electron barriers with those metals, seven of them Cr's, were then 0.77 eV off, or 0.43 without Cr on BN, which was 2.2 eV too low. Three more were stopped unfinished.", "properties": {"electron barrier": {"bar": "missed, with an error in a change of substrate of 0.63 eV, against a bar of 0.40 and 1.31 for predicting no change", "least_change_taken_as_resolved": "0.65 eV"}, "hole barrier": {"bar": "missed, with an error in a change of substrate of 0.80 eV, against a bar of 0.40 and 1.71 for predicting no change", "least_change_taken_as_resolved": "0.8 eV"}}, "failed": {"a barrier's change between two metals on one substrate": "an error of 0.44 eV, against a bar of 0.40 and 0.38 for predicting no change", "work of separation": "an error in a change of 1.04 J/m², against a bar of 0.45 and 0.54 for predicting no change"}}, "known_limit": "Against measurements of liquid metals on crystals with a gap, this method's works of separation did worse than predicting no change. They are those of ideal, clean faces, and can be many times the measured ones, above all on diamond, SiC and nitrides. Where our DFT code holds a lanthanide's 4f shell in the core, it uses pslibrary's PAW files with an added f projector. That projector was set by agreement with VASP, so a repeat in VASP isn't wholly independent.", "no_result": "In the learned potential PET-MAD the two crystals' atoms mix at once, so the search found no abrupt interface.", "run_times": ["r²SCAN+rVV10 potentials and edges of a bulk crystal in our DFT code (24 atoms): 9 s on 16 vCPUs (AMD EPYC).", "HSE06 band edges of a bulk crystal in our DFT code (24 atoms): 12 s on 60 vCPUs (AMD EPYC)."]}